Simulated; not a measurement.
{"film": "amorphous Ga–Zn oxide (Ga:Zn = 2:1)", "defect": "one added O", "method": "Plane-wave PAW DFT in our DFT code, at the one k-point (¼, ¼, ¼) and at the film's own fixed lattice. r²SCAN found the structures, with the middle of a smooth cutoff at 330 eV in the searches and then at 540 eV. HSE06, DD-PBE0 and HISS are single points at those structures, at 510 eV. DD-PBE0 has 1/ε∞ = 0.313 of exact exchange, by the film's calculated ε∞, and HISS is a double range-separated hybrid. An even number of electrons was relaxed without spin, and then tested for a lower magnetic state in r²SCAN, but in the hybrids only at a peroxide's saddles with a narrow gap. \"HSE06, relaxed\" is no single point, but has each structure converged again in HSE06. At each charge DFT relaxed starting structures about the site. Where a first round of those gave a form of the wanted sort, with an even number of electrons, a learned potential proposed more. The lowest form of that sort was taken, which needn't be the lowest in the cell. Where hops were searched, it then settled, step by step, into any lower minimum that it reaches with its charge kept, either over less than 0.2 eV or, if that minimum is no hop away, by a way no higher than its lowest hop. The film wasn't annealed about it. At −2 the added O is an oxide ion like the rest, and is taken to be the one that is left over when all O are matched to the perfect film's sites by the least movement. At 0 two O are bonded, as a peroxide. The first starts lay within about 3.5 Å of the chosen O, and were followed wherever they relaxed to. The charge −1, which has one hole within 4.2 Å of the added O, was searched from their forms. A single hole counts as trapped if two atoms have at least 0.45 of its spin in r²SCAN, by Hirshfeld's moments. r²SCAN tends to spread a hole, and to distort the film too little about it. It may find none where a hybrid would, and the hybrids' single points may bind one too weakly. That, or a missed form, would make the correlation energy U too low. So a hole was also relaxed in HSE06 directly, with the metals pushed back from one O near the defect, and the spin set there. It began from r²SCAN's lowest minimum, or from the form with no hole, and r²SCAN's starts may include its result. In \"HSE06, relaxed\", levels and comparisons between sites take the lower of the two forms, unless that hole went over 4.2 Å away. Where it's over 0.1 eV the lower, those comparisons leave out the other methods' values that involve this charge, as a film's means always do. They leave out those values in every method where HSE06's hole didn't stay at the defect, and r²SCAN's lies over 0.2 eV above one that spread or went elsewhere. A hop moves the defect by over 1.5 Å, or changes which anions are bonded to each other. It keeps its charge all the way, and in r²SCAN has a barrier back of at least 0.15 eV. Ways on which the charge leaves for a band weren't aimed at, and don't count. An oxide ion often moves by pushing on the next, so any O within 3 Å of it may make that move. But where the spare's own place moves no more than 1.5 Å, it's called a rearrangement, and isn't ranked among the ion's hops. A peroxide's paths were searched without spin, so a lower one on which its two holes part would be missed. A hop's barrier is r²SCAN's highest saddle over the start, with no zero-point energy or correction for images. Where it has several, those within 0.1 eV of that one were tested too, and some lower ones, as where its prefactor is large. So was every saddle at which a peroxide's bond is over 1.6 Å long, or shared with a third O, as the hybrids raise those. Its rate adds the waiting time over any of them that lengthens the wait by a quarter or more in some method. An untested one may still be the slowest. A rate is along that one way, and counts no time in any minimum but the start. A hop's end may fall further. A single hop may be undone, so these aren't the activation energies of diffusion. Rates are from harmonic transition-state theory with quantum modes and no thermal expansion, times Skodje and Truhlar's tunnelling factor for a parabolic barrier. A prefactor is one saddle's rate divided by exp(−barrier/kT), so it includes the zero-point energy, which the barrier leaves out. Every method's rate has r²SCAN's prefactor, in which any other mode within 15 cm⁻¹ of zero counts as 15. A hop is a site's lowest of its sort in r²SCAN, even where the defect would sooner ionise. A site has no value where none of that sort was converged, and may have none where its search suggests a lower one, so those that have one needn't be typical. Nor has it one in a method in which the hop is shallow, with a filled level at its start or a counted saddle over the conduction edge or within 0.3 eV of it. Of a site's hops that end with the same sort of bonds among anions, only the lowest counts, and none does where a lower way was left unjoined. Two sites that lead to one form and hop count once. Each quantity is over the sites that have it in all the methods shown, if there are at least four, and a method that lacks over a fifth of its sites isn't shown. Any groups are by the metals about the defect's anion at the start.", "film's_making": "The film is modelled by 8 cubic, periodic and stoichiometric cells of 168 atoms, with no surface and no hydrogen of their own. A learned potential cooled each from a melt, at 10 K/ps from 1,900 to 700 K, at no pressure. r²SCAN relaxed the cells to zero pressure, though a cube keeps a shear stress of about 1 GPa, and aged them: it put a vacancy (neutral, and +2) or a proton at each O, or a hydride beside each metal atom, relaxed, undid that and relaxed again, and kept any form that was over 0.04 eV lower with no O–O or metal–metal bond. A wider search can still find lower ones. A sputtered or ALD film isn't made so, and its structure may differ.", "known_errors": {"hops": "At 14 sites of seven such defects in two compositions, r²SCAN's search was repeated with about twice the starts and paths. Two, of F and Cl in an O's place, found lower starts and hadn't ended. Of the others' 14 lowest barriers, eight stayed within 0.05 eV, and six fell, by 3 to 23%, so a lower hop is often missed. Converged again in cells four times as large, in r²SCAN at the lower cutoff, 13 barriers moved by 0.06 eV (root mean square; 4% of their mean), and one of them by about 20%. Another, which moves 26 atoms, didn't converge there. At the same structures, 94 r²SCAN barriers, none of them O₂'s, differed in VASP by 0.05 eV (root mean square; 4% of their mean), and the oxide ion's by 9%. Against the RPA at the same structures, 131 barriers of F, Cl, N₂ and the oxide ion differed by 8% in r²SCAN, 4% in HSE06, 5% in DD-PBE0 and 14% in HISS (root mean squares, over their mean of 1.3 eV). But 31 of a peroxide were on average 5% under the RPA's in r²SCAN, and 28% over it in HSE06, 33% in DD-PBE0 and 55% in HISS. These defects' prefactors weren't tested, and nor was the harmonic approximation."}, "lab_check": {"hops": "We know of no measured barrier or rate that is surely this defect's, so these values are unchecked."}, "density_g/cm³": 5.08, "sites": "16 in 8 cells, each an O that was chosen at random, apart from its cell's others", "of_which_are_in_a_lower_form_of_their_cell,_to_which_the_defect_led,_and_needn't_be_typical": 2, "sites_at_which_a_hop_was_found,_by_charge": {"−2": 16, "0": 16}, "the barrier of the lowest hop found at charge −2 (the spare oxide ion moves on), in eV": {"sites": 13, "mean": {"r²SCAN": 0.92, "HSE06": 0.96, "DD-PBE0": 0.98, "HISS": 1.01, "HSE06, relaxed": 0.96}, "standard_deviation": {"r²SCAN": 0.37, "HSE06": 0.38, "DD-PBE0": 0.4, "HISS": 0.4, "HSE06, relaxed": 0.38}, "least": {"r²SCAN": 0.43, "HSE06": 0.41, "DD-PBE0": 0.39, "HISS": 0.36, "HSE06, relaxed": 0.41}, "most": {"r²SCAN": 1.44, "HSE06": 1.51, "DD-PBE0": 1.54, "HISS": 1.54, "HSE06, relaxed": 1.51}, "HSE06's_mean_by_the_metals": {"Ga2Zn": "1.12 at 4 sites", "Ga2Zn2": "1.10 at 3 sites", "GaZn3": "0.80 at 3 sites"}}, "log10 of the rate per second of the lowest hop found at charge −2 (the spare oxide ion moves on), at 100 °C": {"sites": 13, "mean": {"r²SCAN": 1.0, "HSE06": 0.5, "DD-PBE0": 0.1, "HISS": -0.4, "HSE06, relaxed": 0.5}, "standard_deviation": {"r²SCAN": 4.8, "HSE06": 4.9, "DD-PBE0": 5.0, "HISS": 4.9, "HSE06, relaxed": 4.9}}, "log10 of the rate per second of the lowest hop found at charge −2 (the spare oxide ion moves on), at 250 °C": {"sites": 13, "mean": {"r²SCAN": 4.5, "HSE06": 4.2, "DD-PBE0": 3.9, "HISS": 3.6, "HSE06, relaxed": 4.2}, "standard_deviation": {"r²SCAN": 3.3, "HSE06": 3.4, "DD-PBE0": 3.5, "HISS": 3.4, "HSE06, relaxed": 3.4}}, "log10 of the rate per second of the lowest hop found at charge −2 (the spare oxide ion moves on), at 400 °C": {"sites": 13, "mean": {"r²SCAN": 6.5, "HSE06": 6.2, "DD-PBE0": 6.0, "HISS": 5.7, "HSE06, relaxed": 6.2}, "standard_deviation": {"r²SCAN": 2.5, "HSE06": 2.6, "DD-PBE0": 2.6, "HISS": 2.6, "HSE06, relaxed": 2.6}}, "the barrier of the lowest hop found at charge 0 (the O–O bond passes to another pair of O), in eV": {"sites": 16, "mean": {"r²SCAN": 1.03, "HSE06": 1.39, "DD-PBE0": 1.51, "HISS": 1.68, "HSE06, relaxed": 1.39}, "standard_deviation": {"r²SCAN": 0.24, "HSE06": 0.23, "DD-PBE0": 0.24, "HISS": 0.27, "HSE06, relaxed": 0.24}, "least": {"r²SCAN": 0.65, "HSE06": 1.08, "DD-PBE0": 1.22, "HISS": 1.36, "HSE06, relaxed": 1.07}, "most": {"r²SCAN": 1.37, "HSE06": 1.81, "DD-PBE0": 2.0, "HISS": 2.29, "HSE06, relaxed": 1.81}, "note": "At 16 of them, in some method and with electrons at the conduction edge, the defect may sooner change its charge."}, "log10 of the rate per second of the lowest hop found at charge 0 (the O–O bond passes to another pair of O), at 100 °C": {"sites": 16, "mean": {"r²SCAN": -0.5, "HSE06": -5.7, "DD-PBE0": -7.4, "HISS": -9.9, "HSE06, relaxed": -5.7}, "standard_deviation": {"r²SCAN": 3.2, "HSE06": 3.2, "DD-PBE0": 3.3, "HISS": 3.7, "HSE06, relaxed": 3.2}}, "log10 of the rate per second of the lowest hop found at charge 0 (the O–O bond passes to another pair of O), at 250 °C": {"sites": 16, "mean": {"r²SCAN": 3.4, "HSE06": -0.3, "DD-PBE0": -1.6, "HISS": -3.3, "HSE06, relaxed": -0.3}, "standard_deviation": {"r²SCAN": 2.2, "HSE06": 2.3, "DD-PBE0": 2.4, "HISS": 2.7, "HSE06, relaxed": 2.3}}, "log10 of the rate per second of the lowest hop found at charge 0 (the O–O bond passes to another pair of O), at 400 °C": {"sites": 16, "mean": {"r²SCAN": 5.5, "HSE06": 2.6, "DD-PBE0": 1.7, "HISS": 0.3, "HSE06, relaxed": 2.7}, "standard_deviation": {"r²SCAN": 1.7, "HSE06": 1.8, "DD-PBE0": 1.8, "HISS": 2.1, "HSE06, relaxed": 1.8}}}